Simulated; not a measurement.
{"material": "Pnma GdAlO₃(100) on R-3 ZnTiO₃(10-14)", "family": "junctions of semiconductors and insulators", "design": {"substrate": "ZnTiO3", "film": "GdAlO3", "fit": 1}, "method": "One abrupt interface between two stoichiometric slabs in vacuum, at 0 K, with the film strained to the substrate. Indices are on the axes of each space group's standard setting. Each crystal was relaxed beforehand in r²SCAN+rVV10 in VASP. The learned potential PET-MAD ranked its faces and endings, and with D3 chose the arrangement, and but for magnetic metals and some other magnets set the film's thinning and inner displacements and each slab's far face, which DFT holds as they are. r²SCAN+rVV10 in our DFT code (PAW, 480 eV, dipole correction) relaxed up to 6 Å on each side of the interface, and the same atoms of each slab alone, for up to three pairs of endings. The values are those of the pair with the highest work of separation less the cost of its two cuts, which is the potential's less what the bare slabs gain in DFT. Band edges are those of the unstrained bulk crystals in HSE06, plus any spin–orbit shift from r²SCAN in VASP, lined up by the atoms' potentials in each slab's middle, and followed to the interface along any field there.", "check_against_measurements": {"summary": "The valence offsets were compared with published measurements on 103 pairs, whatever face was measured, and the conduction offsets on 40, many of them derived from measured gaps. They were 0.91 and 0.93 eV off (root mean square). Half of the valence offsets were within 0.38 eV, but 19 missed by over 1 eV, and the worst by 3.9 eV. Sorted afterwards, those with a face that is said to be made neutral by a partly filled plane, or with a warning of a field, did no better than predicting no change, and those with a gap of over 6 eV were about 1.2 eV off. The work and the dipole are unchecked. About a fifth of the library was added after this comparison: most of its magnets, ordered alloys and semimetals, every crystal of over 24 atoms, and those with Pr, Nd or a noble gas.", "properties": {"valence offset": {"bar": "missed, with a mean error in a change of 0.92 eV, against a bar of 0.35 and 1.76 for predicting no change", "least_change_taken_as_resolved": "0.95 eV"}, "conduction offset": {"bar": "missed, with a mean error in a change of 0.70 eV, against a bar of 0.35 and 1.42 for predicting no change", "least_change_taken_as_resolved": "0.95 eV"}}}, "known_limit": "Where our DFT code holds a lanthanide's 4f shell in the core, it uses pslibrary's PAW files with an added f projector. That projector was set by agreement with VASP, so a repeat in VASP isn't wholly independent. Our DFT code often warns that a k-mesh, which is shifted off Γ, lacks the crystal's symmetry. For 107 bulk crystals with that warning, the HSE06 gaps were within 0.1 eV of VASP's. Its effect on the slabs is untested.", "warnings": ["The 4f electrons of Gd are held in the core, as for a trivalent atom, by pslibrary's PAW files with an added f projector that was set by agreement with VASP.", "Nothing tests how far the two crystals would react in time, or whether this interface could be grown. Other faces, endings or oxygen contents can give very different values."], "caution": "Some of these results are doubtful; see the notes after them.", "substrate": {"formula": "ZnTiO3", "space_group": "R-3", "lattice_lengths_A": [5.069, 5.069, 13.822], "face": "(10-14)", "cells_in_the_ending": 1, "outer_planes_before_relaxing": "O, O₂ at 0.7 Å, ZnTi at 1.1 Å, ZnTi at 1.5 Å (the cut goes through a plane of O₂, and leaves it partly filled, with O)", "on_the_relaxed_bare_face": "each element's outermost atom lies at a depth of 0.0 Å for O, 1.0 Å for Ti and 1.1 Å for Zn", "hse06_gap_eV": 4.76, "r2scan_rvv10_gap_without_spin_orbit_coupling_eV": 3.45, "spin_orbit_coupling_included": true, "bare_ionisation_energy_eV": 8.35, "bare_electron_affinity_eV": 3.59}, "film": {"formula": "GdAlO3", "space_group": "Pnma", "lattice_lengths_A": [5.278, 7.403, 5.214], "face": "(100)", "cells_in_the_ending": 1, "outer_planes_before_relaxing": "O₂, GdAl₂O₂ at 1.1 Å, Gd at 1.3 Å, O₂ at 2.3 Å", "on_the_relaxed_bare_face": "each element's outermost atom lies at a depth of 0.0 Å for O, 0.6 Å for Gd and 1.0 Å for Al", "note": "The lattice lengths are the unstrained crystal's, and the bare levels the strained film's.", "hse06_gap_eV": 6.84, "r2scan_rvv10_gap_without_spin_orbit_coupling_eV": 5.81, "spin_orbit_coupling_included": true, "bare_ionisation_energy_eV": 7.63, "bare_electron_affinity_eV": 0.79}, "fit": "1 cell of GdAlO₃(100) on 1 of ZnTiO₃(10-14), with [001] along [1-210], in 37.8 Å² and 140 atoms; the film is strained by +0.6% and −2.8% in the plane and +1.1% along its normal", "values": {"valence_offset_eV": 0.38, "conduction_offset_eV": 2.45, "work_of_separation_J_per_m2": 2.17, "shortest_distance_across_A": 1.93, "interface_dipole_eV": -0.34, "alignment": "staggered (type II), with the lower conduction edge in ZnTiO₃ and the higher valence edge in GdAlO₃"}, "standard_errors": {}, "definitions": {"valence_offset_eV": "The film's valence edge less the substrate's.", "conduction_offset_eV": "The film's conduction edge less the substrate's.", "work_of_separation_J_per_m2": "The energy to part the interface into two relaxed slabs, with the film still strained.", "shortest_distance_across_A": "The shortest distance between an atom of the substrate and one of the film.", "interface_dipole_eV": "How far joining raises the film's levels against the substrate's, from where a common vacuum level puts them."}, "search": ["the learned potential PET-MAD, with D3's dispersion, relaxed 32 placings, and has a work of separation of 2.27 J/m² for this one", "ZnTiO₃ ends, before relaxing and in one cell of its face, in O, O₂ at 0.7 Å, ZnTi at 1.1 Å, ZnTi at 1.5 Å (the cut goes through a plane of O₂, and leaves it partly filled, with O)", "GdAlO₃ ends, before relaxing and in one cell of its face, in O₂, GdAl₂O₂ at 1.1 Å, Gd at 1.3 Å, O₂ at 2.3 Å", "the potential has no spin, and was given Y in place of Gd"], "other_endings": [], "bonding": "shortest distance across 1.93 Å (O–Ti, the film's atom first); contacts within 1.17 times their covalent radii and 0.7 Å of both atoms' shortest: O–Ti 2.6 per nm² at 1.93 Å, O–Zn 2.6 per nm² at 1.99 Å, Al–O 2.6 per nm² at 2.04 Å, Gd–O 7.9 per nm² at 2.38–2.74 Å", "structure": {"cell_A": [[5.069, 0.0, 0.0], [0.0, 7.449, 0.0], [0.0, 0.0, 50.4]], "symbols": "O O O Ti Zn Zn Ti O O O O O O Ti Zn Zn Ti O O O O O O Ti Zn Zn Ti O O O O O O Ti Zn Zn Ti O O O O O O Ti Zn Zn Ti O O O O O O Ti Zn Zn Ti O O O O O O Ti Zn Zn Ti O O O O O Gd O Al Al O Gd O O O O Gd O Al Al O Gd O O O O Gd O Al Al O Gd O O O O Gd O Al Al O Gd O O O O Gd O Al Al O Gd O O O O Gd O Al Al O Gd O O O O Gd O Al Al O Gd O O", "substrate_atoms": 70, "positions_from_the_learned_potential_A": [[3.49, 0.07, 6.55], [4.36, 4.83, 7.24], [0.75, 1.16, 7.24], [4.82, 6.61, 7.5], [4.94, 2.86, 7.71], [2.59, 4.57, 8.09], [2.38, 0.66, 7.85], [1.58, 6.26, 8.05], [3.1, 2.45, 8.24], [3.99, 7.14, 9.04], [0.97, 3.59, 9.21], [1.78, 0.89, 9.91], [3.35, 4.52, 10.02], [2.49, 2.58, 10.21], [2.51, 6.35, 10.33], [5.03, 0.45, 10.6], [5.05, 4.13, 10.71], [4.19, 2.24, 10.93], [0.7, 5.84, 11.0], [1.53, 3.18, 11.72], [3.52, 7.0, 11.92], [4.37, 4.36, 12.64], [0.85, 0.5, 12.67], [0.0, 6.08, 12.95], [0.0, 2.29, 13.02], [2.53, 3.91, 13.34], [2.53, 0.12, 13.41], [1.68, 5.7, 13.69], [3.23, 1.84, 13.72], [4.09, 6.65, 14.44], [0.98, 3.0, 14.64], [1.83, 0.36, 15.35], [3.39, 3.95, 15.39], [2.53, 2.08, 15.66], [2.53, 5.74, 15.74], [-0.0, 7.36, 16.05], [0.0, 3.57, 16.13], [4.22, 1.7, 16.41], [0.7, 5.29, 16.44], [1.55, 2.65, 17.16], [3.52, 6.45, 17.35], [4.37, 3.81, 18.07], [0.85, 7.4, 18.1], [-0.0, 5.53, 18.38], [0.0, 1.74, 18.45], [2.53, 3.36, 18.77], [2.53, 7.02, 18.84], [1.68, 5.15, 19.12], [3.23, 1.29, 19.15], [4.09, 6.1, 19.87], [0.98, 2.46, 20.07], [1.84, 7.26, 20.78], [3.4, 3.4, 20.87], [2.55, 1.51, 21.07], [2.58, 5.2, 21.21], [0.02, 6.77, 21.46], [0.02, 3.02, 21.55], [4.23, 1.14, 21.8], [0.74, 4.71, 21.86], [1.54, 2.05, 22.58], [3.64, 5.89, 22.78], [4.46, 3.24, 23.65], [0.96, 6.88, 23.48], [0.12, 4.98, 23.82], [0.01, 1.13, 23.74], [2.55, 2.67, 24.15], [2.63, 6.57, 24.26], [1.84, 4.57, 24.4], [3.35, 0.77, 24.53], [4.28, 5.69, 25.34], [3.74, 2.69, 43.85], [3.74, 6.18, 43.85], [2.94, 0.71, 43.23], [0.7, 4.44, 43.09], [0.18, 6.21, 42.83], [0.18, 2.66, 42.83], [0.09, 0.71, 42.92], [2.89, 4.44, 42.76], [1.78, 2.27, 41.88], [1.78, 6.6, 41.88], [4.35, 2.88, 41.28], [4.35, 5.99, 41.28], [0.41, 0.71, 40.57], [2.4, 4.44, 40.39], [2.81, 6.29, 40.28], [2.81, 2.59, 40.28], [3.22, 0.71, 40.19], [0.22, 4.44, 39.95], [1.33, 2.25, 39.16], [1.33, 6.62, 39.16], [3.85, 2.9, 38.69], [3.85, 5.97, 38.7], [2.74, 0.71, 37.86], [0.69, 4.44, 37.7], [0.28, 6.3, 37.61], [0.28, 2.57, 37.61], [4.94, 0.71, 37.52], [2.89, 4.44, 37.36], [1.73, 2.22, 36.46], [1.73, 6.65, 36.46], [4.26, 2.92, 36.09], [4.26, 5.95, 36.09], [0.36, 0.71, 35.19], [2.41, 4.44, 35.03], [2.82, 6.3, 34.94], [2.82, 2.57, 34.94], [3.23, 0.71, 34.85], [0.2, 4.44, 34.69], [1.37, 2.22, 33.79], [1.37, 6.65, 33.79], [3.9, 2.92, 33.42], [3.9, 5.95, 33.42], [2.74, 0.71, 32.52], [0.69, 4.44, 32.36], [0.28, 6.3, 32.27], [0.28, 2.57, 32.27], [4.94, 0.71, 32.18], [2.89, 4.44, 32.02], [1.79, 2.25, 31.2], [1.77, 6.62, 31.18], [4.31, 2.9, 30.72], [4.29, 5.99, 30.74], [0.35, 0.69, 29.91], [2.42, 4.43, 29.74], [2.8, 6.3, 29.6], [2.82, 2.57, 29.63], [3.23, 0.71, 29.5], [0.19, 4.48, 29.34], [1.31, 2.25, 28.62], [1.27, 6.59, 28.57], [3.83, 2.88, 27.97], [3.83, 5.99, 28.04], [2.78, 0.75, 27.18], [0.61, 4.4, 27.13], [0.25, 6.34, 26.95], [0.38, 2.51, 27.11], [4.96, 0.74, 26.88], [2.75, 4.48, 26.65], [1.81, 2.4, 25.98], [1.85, 6.53, 26.05]], "relaxed_positions_A": [[3.49, 0.07, 6.55], [4.36, 4.83, 7.24], [0.75, 1.16, 7.24], [4.82, 6.61, 7.5], [4.94, 2.86, 7.71], [2.59, 4.57, 8.09], [2.38, 0.66, 7.85], [1.58, 6.26, 8.05], [3.1, 2.45, 8.24], [3.99, 7.14, 9.04], [0.97, 3.59, 9.21], [1.78, 0.89, 9.91], [3.35, 4.52, 10.02], [2.49, 2.58, 10.21], [2.51, 6.35, 10.33], [5.03, 0.45, 10.6], [5.05, 4.13, 10.71], [4.19, 2.24, 10.93], [0.7, 5.84, 11.0], [1.53, 3.18, 11.72], [3.52, 7.0, 11.92], [4.37, 4.36, 12.64], [0.85, 0.5, 12.67], [0.0, 6.08, 12.95], [0.0, 2.29, 13.02], [2.53, 3.91, 13.34], [2.53, 0.12, 13.41], [1.68, 5.7, 13.69], [3.23, 1.84, 13.72], [4.09, 6.65, 14.44], [0.98, 3.0, 14.64], [1.83, 0.36, 15.35], [3.39, 3.95, 15.39], [2.53, 2.08, 15.66], [2.53, 5.74, 15.74], [0.0, 7.36, 16.05], [0.0, 3.57, 16.13], [4.22, 1.7, 16.41], [0.7, 5.29, 16.44], [1.55, 2.65, 17.16], [3.52, 6.45, 17.35], [4.37, 3.81, 18.07], [0.85, 7.4, 18.1], [0.0, 5.53, 18.38], [0.0, 1.74, 18.45], [2.53, 3.36, 18.77], [2.53, 7.02, 18.84], [1.68, 5.15, 19.12], [3.23, 1.29, 19.15], [4.09, 6.1, 19.86], [0.98, 2.46, 20.07], [1.84, 7.26, 20.77], [3.4, 3.4, 20.85], [2.55, 1.51, 21.08], [2.58, 5.2, 21.23], [0.01, 6.78, 21.48], [0.02, 3.02, 21.55], [4.22, 1.15, 21.8], [0.73, 4.71, 21.86], [1.54, 2.05, 22.58], [3.63, 5.89, 22.78], [4.46, 3.23, 23.65], [0.95, 6.88, 23.47], [0.13, 4.99, 23.83], [0.02, 1.14, 23.78], [2.55, 2.68, 24.15], [2.63, 6.58, 24.27], [1.83, 4.58, 24.39], [3.35, 0.78, 24.54], [4.27, 5.7, 25.33], [3.75, 2.69, 43.9], [3.75, 6.18, 43.9], [2.95, 0.71, 43.28], [0.7, 4.43, 43.15], [0.19, 6.21, 42.89], [0.19, 2.66, 42.88], [0.09, 0.71, 42.98], [2.89, 4.44, 42.81], [1.78, 2.26, 41.94], [1.78, 6.6, 41.94], [4.35, 2.88, 41.33], [4.35, 5.99, 41.33], [0.41, 0.71, 40.63], [2.41, 4.43, 40.45], [2.82, 6.28, 40.33], [2.82, 2.58, 40.33], [3.23, 0.71, 40.24], [0.22, 4.43, 40.0], [1.34, 2.25, 39.21], [1.34, 6.62, 39.21], [3.85, 2.9, 38.75], [3.85, 5.97, 38.75], [2.74, 0.71, 37.91], [0.7, 4.43, 37.75], [0.29, 6.3, 37.66], [0.29, 2.57, 37.66], [4.95, 0.71, 37.57], [2.9, 4.43, 37.41], [1.74, 2.22, 36.52], [1.73, 6.65, 36.51], [4.27, 2.92, 36.14], [4.27, 5.94, 36.14], [0.36, 0.71, 35.25], [2.41, 4.43, 35.09], [2.82, 6.3, 34.99], [2.82, 2.57, 34.99], [3.23, 0.71, 34.9], [0.21, 4.43, 34.74], [1.37, 2.22, 33.85], [1.37, 6.65, 33.85], [3.91, 2.92, 33.47], [3.91, 5.94, 33.48], [2.74, 0.71, 32.58], [0.7, 4.43, 32.42], [0.29, 6.3, 32.33], [0.29, 2.57, 32.33], [4.95, 0.71, 32.24], [2.9, 4.43, 32.08], [1.77, 2.27, 31.22], [1.75, 6.59, 31.2], [4.3, 2.87, 30.77], [4.28, 6.01, 30.78], [0.35, 0.69, 29.94], [2.47, 4.43, 29.72], [2.81, 6.3, 29.64], [2.83, 2.57, 29.67], [3.19, 0.71, 29.57], [0.2, 4.47, 29.39], [1.34, 2.28, 28.62], [1.3, 6.57, 28.56], [3.86, 2.85, 28.02], [3.85, 6.03, 28.06], [2.77, 0.74, 27.21], [0.56, 4.4, 27.11], [0.26, 6.33, 26.96], [0.39, 2.51, 27.13], [5.0, 0.74, 26.89], [2.76, 4.47, 26.7], [1.8, 2.42, 25.98], [1.84, 6.52, 26.03]], "largest_force_eV_per_A": 0.029}, "notes_on_the_results": {"warnings": ["ZnTiO₃'s bare levels, and so the dipole, are those of its partly filled plane, and may be far from a real surface's. So may the line-up, where the crystals hardly bond.", "In the slab of GdAlO₃, the elements' potentials have shifted from the bulk's by amounts that differ by 0.35 eV, and their mean places its edges."]}, "run_times": ["structure search with the learned potential PET-MAD and D3 (140 atoms): 307 s on 16 vCPUs (AMD EPYC).", "r²SCAN+rVV10 potentials and edges of a bulk crystal in our DFT code (10 atoms): 10 s on 16 vCPUs (AMD EPYC).", "HSE06 band edges of a bulk crystal in our DFT code (10 atoms): 10 s on 16 vCPUs (AMD EPYC).", "r²SCAN+rVV10 potentials and edges of a bulk crystal in our DFT code (20 atoms): 5 s on 16 vCPUs (AMD EPYC).", "HSE06 band edges of a bulk crystal in our DFT code (20 atoms): 28 s on 16 vCPUs (AMD EPYC).", "r²SCAN+rVV10 relaxation of a slab in our DFT code, 2 runs (70 to 140 atoms): 110 to 815 s each on 16 vCPUs (AMD EPYC).", "r²SCAN+rVV10 single point of a slab in our DFT code, 2 runs (70 to 140 atoms): 52 to 371 s each on 16 vCPUs (AMD EPYC).", "r²SCAN+rVV10 relaxation of a slab in our DFT code (70 atoms): 48 s on 16 vCPUs (AMD EPYC).", "r²SCAN+rVV10 single point of a slab in our DFT code (70 atoms): 27 s on 16 vCPUs (AMD EPYC)."]}